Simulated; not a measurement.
{"formula": "Rh2Ta9S6", "space_group": "P-62m", "property": "Bader charges", "method": {"name": "r²SCAN, with Bader's analysis of the density", "program": "our DFT code", "known_error": "In our tests on over 100 crystals, our DFT code's and VASP's mean charges of an element differed by 0.01 e in the median, and by about 0.3 e at most, in perchlorates, where our DFT code's match a calculation with all the electrons."}, "notes": ["Sites are numbered by element in the order of the structure's list, and are given only where an element's atoms differ by 0.05 e or more.", "A Bader charge is not an oxidation state: in a salt it's usually smaller, and in an alloy it also counts how the atoms share the space.", "Our own script averages the atoms' charges, and gives any maximum of the density on a bond between two like atoms of a non-metal or metalloid to those atoms.", "Electrons between the atoms, as in an electride, count as an atom's unless the density has a maximum there.", "The values leave out spin–orbit coupling."], "structure": {"cell": {"a": 10.438, "c": 3.344}, "sites": [["Rh", "2c", "1/3", "2/3", 0], ["Ta", "3f", 0.4597, 0, 0], ["Ta", "6k", 0.1958, 0.7428, 0.5], ["S", "3f", 0.7069, 0, 0], ["S", "3g", 0.2797, 0, 0.5]], "relaxed_in": "r²SCAN", "starting_structure": "a guess, made by putting other elements into another crystal's structure, and relaxing or resizing it with learned potentials"}, "values": {"mean_charges_e": {"Rh": -1.81, "Ta": 1.2, "S": -1.2}, "charges_of_unlike_sites_e": {"Ta1": 0.93, "Ta2": 1.34}, "mean_basin_volumes_Å3": {"Rh": 19.4, "Ta": 14.7, "S": 22.3}}, "ground_state": {"method": "r²SCAN", "program": "our DFT code", "energy_above_hull_meV_per_atom": 42, "magnetic_order": "none"}, "notes_on_the_results": {"notes": ["The basins leave out 3% of the cell, where the density is under 0.001 electrons per bohr³."]}, "run_times": {"this_property": ["Our DFT code, r²SCAN single point with Bader charges (17 atoms, 375 k-points): 2.1 min on 4 vCPUs (Intel Xeon)."]}}